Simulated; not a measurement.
{"series": "Diffusion of H along the Σ17 (530)[001] symmetric tilt boundary of metals", "what_changes": "the host", "about": "These values are gathered from the members' own records, and the series may have further members that aren't given here. A pair of members is compared in the methods that have both. The methods disagree on it if two put it in opposite orders, each by more than any stated margin, and it's otherwise too close to tell if one is within that margin. Signs are counted likewise. A percentage is null where the mean size is within the margin. Agreement between methods doesn't show that they're right.", "quantities": [{"quantity": "activation energy in the easiest direction, in eV", "methods_and_checks": ["r²SCAN forms and saddles in the DFT code, from a learned potential's search, with the other methods as single points on those structures, scaled to their own lattices. They're at 0 K, with one defect in a small periodic cell. Each activation energy counts from the lowest state in its own cell, so a boundary that binds the mover can have a higher one than the crystal and still carry more. H, B, C, N and O were made to travel only as interstitials. This sort missed its lab check, of activation energies in metals. Differences between guests in one metal were off by 0.41 eV, or 148% of their measured size. Differences between metals' self-diffusion were off by 0.50 eV, or 54% of their measured size. Most guests' measurements are of the triple product, which includes segregation, and were compared with the route's top over the guest in the perfect crystal. The median of three of our higher-energy boundaries stood for a polycrystal. Each was taken in its easiest direction, though a real polycrystal needs the harder ones too."], "members": [{"member": "Mo (bcc)", "r²SCAN": 0.3, "PBEsol": 0.38, "RPBE": 0.28}, {"member": "W (bcc)", "r²SCAN": 0.19, "PBEsol": 0.25, "RPBE": 0.19}], "agreement": {"margin": 0.05, "all methods": {"on_each_member's_sign": {"agree": 2, "disagree": 0}, "on_each_pair's_order": {"agree": 1, "disagree": 0}}, "PBEsol against r²SCAN": {"on_each_member's_sign": {"agree": 2, "disagree": 0}, "on_each_pair's_order": {"agree": 1, "disagree": 0}, "mean_difference": 0.07, "mean_absolute_difference_as_percent_of_the_mean_size": 28.6, "mean_absolute_difference_in_changes_between_members_as_percent_of_their_mean_size": 18.2}, "RPBE against r²SCAN": {"on_each_member's_sign": {"agree": 2, "disagree": 0}, "on_each_pair's_order": {"agree": 1, "disagree": 0}, "mean_difference": -0.01, "mean_absolute_difference_as_percent_of_the_mean_size": 4.1, "mean_absolute_difference_in_changes_between_members_as_percent_of_their_mean_size": 18.2}}}, {"quantity": "segregation energy of the lowest state, in eV (negative where it's bound)", "methods_and_checks": ["r²SCAN forms and saddles in the DFT code, from a learned potential's search, with the other methods as single points on those structures, scaled to their own lattices. They're at 0 K, with one defect in a small periodic cell. Each activation energy counts from the lowest state in its own cell, so a boundary that binds the mover can have a higher one than the crystal and still carry more. H, B, C, N and O were made to travel only as interstitials. This sort missed its lab check, of activation energies in metals. Differences between guests in one metal were off by 0.41 eV, or 148% of their measured size. Differences between metals' self-diffusion were off by 0.50 eV, or 54% of their measured size. Most guests' measurements are of the triple product, which includes segregation, and were compared with the route's top over the guest in the perfect crystal. The median of three of our higher-energy boundaries stood for a polycrystal. Each was taken in its easiest direction, though a real polycrystal needs the harder ones too."], "members": [{"member": "Mo (bcc)", "r²SCAN": -0.79, "PBEsol": -0.85, "RPBE": -0.77}, {"member": "W (bcc)", "r²SCAN": -1.0, "PBEsol": -1.05, "RPBE": -0.97}], "agreement": {"margin": 0.05, "all methods": {"on_each_member's_sign": {"agree": 2, "disagree": 0}, "on_each_pair's_order": {"agree": 1, "disagree": 0}}, "PBEsol against r²SCAN": {"on_each_member's_sign": {"agree": 2, "disagree": 0}, "on_each_pair's_order": {"agree": 1, "disagree": 0}, "mean_difference": -0.055, "mean_absolute_difference_as_percent_of_the_mean_size": 6.1, "mean_absolute_difference_in_changes_between_members_as_percent_of_their_mean_size": 4.8}, "RPBE against r²SCAN": {"on_each_member's_sign": {"agree": 2, "disagree": 0}, "on_each_pair's_order": {"agree": 1, "disagree": 0}, "mean_difference": 0.025, "mean_absolute_difference_as_percent_of_the_mean_size": 2.8, "mean_absolute_difference_in_changes_between_members_as_percent_of_their_mean_size": 4.8}}}, {"quantity": "activation energy in the easiest direction less the perfect crystal's, in eV", "methods_and_checks": ["r²SCAN forms and saddles in the DFT code, from a learned potential's search, with the other methods as single points on those structures, scaled to their own lattices. They're at 0 K, with one defect in a small periodic cell. Each activation energy counts from the lowest state in its own cell, so a boundary that binds the mover can have a higher one than the crystal and still carry more. H, B, C, N and O were made to travel only as interstitials. This sort missed its lab check, of activation energies in metals. Differences between guests in one metal were off by 0.41 eV, or 148% of their measured size. Differences between metals' self-diffusion were off by 0.50 eV, or 54% of their measured size. Most guests' measurements are of the triple product, which includes segregation, and were compared with the route's top over the guest in the perfect crystal. The median of three of our higher-energy boundaries stood for a polycrystal. Each was taken in its easiest direction, though a real polycrystal needs the harder ones too."], "members": [{"member": "Mo (bcc)", "r²SCAN": 0.13, "PBEsol": 0.21, "RPBE": 0.12}, {"member": "W (bcc)", "r²SCAN": -0.03, "PBEsol": 0.05, "RPBE": -0.01}], "agreement": {"margin": 0.05, "all methods": {"on_each_member's_sign": {"agree": 1, "disagree": 0, "too_close_to_tell": 1}, "on_each_pair's_order": {"agree": 1, "disagree": 0}}, "PBEsol against r²SCAN": {"on_each_member's_sign": {"agree": 1, "disagree": 0, "too_close_to_tell": 1}, "on_each_pair's_order": {"agree": 1, "disagree": 0}, "mean_difference": 0.08, "mean_absolute_difference_as_percent_of_the_mean_size": 100.0, "mean_absolute_difference_in_changes_between_members_as_percent_of_their_mean_size": 0.0}, "RPBE against r²SCAN": {"on_each_member's_sign": {"agree": 1, "disagree": 0, "too_close_to_tell": 1}, "on_each_pair's_order": {"agree": 1, "disagree": 0}, "mean_difference": 0.005, "mean_absolute_difference_as_percent_of_the_mean_size": 18.8, "mean_absolute_difference_in_changes_between_members_as_percent_of_their_mean_size": 18.8}}}, {"quantity": "activation energy of that mover's dilute flux in the easiest direction less the perfect crystal's, in eV (with the segregation energy counted)", "methods_and_checks": ["r²SCAN forms and saddles in the DFT code, from a learned potential's search, with the other methods as single points on those structures, scaled to their own lattices. They're at 0 K, with one defect in a small periodic cell. Each activation energy counts from the lowest state in its own cell, so a boundary that binds the mover can have a higher one than the crystal and still carry more. H, B, C, N and O were made to travel only as interstitials. This sort missed its lab check, of activation energies in metals. Differences between guests in one metal were off by 0.41 eV, or 148% of their measured size. Differences between metals' self-diffusion were off by 0.50 eV, or 54% of their measured size. Most guests' measurements are of the triple product, which includes segregation, and were compared with the route's top over the guest in the perfect crystal. The median of three of our higher-energy boundaries stood for a polycrystal. Each was taken in its easiest direction, though a real polycrystal needs the harder ones too."], "members": [{"member": "Mo (bcc)", "r²SCAN": -0.66, "PBEsol": -0.64, "RPBE": -0.64}, {"member": "W (bcc)", "r²SCAN": -1.03, "PBEsol": -1.0, "RPBE": -0.98}], "agreement": {"margin": 0.05, "all methods": {"on_each_member's_sign": {"agree": 2, "disagree": 0}, "on_each_pair's_order": {"agree": 1, "disagree": 0}}, "PBEsol against r²SCAN": {"on_each_member's_sign": {"agree": 2, "disagree": 0}, "on_each_pair's_order": {"agree": 1, "disagree": 0}, "mean_difference": 0.025, "mean_absolute_difference_as_percent_of_the_mean_size": 3.0, "mean_absolute_difference_in_changes_between_members_as_percent_of_their_mean_size": 2.7}, "RPBE against r²SCAN": {"on_each_member's_sign": {"agree": 2, "disagree": 0}, "on_each_pair's_order": {"agree": 1, "disagree": 0}, "mean_difference": 0.035, "mean_absolute_difference_as_percent_of_the_mean_size": 4.1, "mean_absolute_difference_in_changes_between_members_as_percent_of_their_mean_size": 8.1}}}]}